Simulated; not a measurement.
{"property": "local vibrational modes of a defect", "host": "polar orthorhombic HfO₂", "formula": "HfO2", "defect": "C on a site of O paired with Mg on a site of Hf", "symbol": "C_O–Mg_Hf", "charge": "+1", "space_group_of_the_host": "Pca2_1", "series": ["Local modes of C on a site of O paired with another defect, in polar orthorhombic HfO₂", "Local modes of C_O–Mg_Hf in polar orthorhombic HfO₂, by charge", "Local modes of C_O–Mg_Hf(+1) across hosts"], "method": "Every value is calculated by DFT, and not measured, in the plane-wave PAW program VASP 6.6.1, and is in the meta-GGA r²SCAN unless it's under another method's name. The cell has 96 sites, on the lattice of r²SCAN in our DFT code, with one mean-value k-point, a cutoff of 500 eV and the PAW files C_GW_new, Hf_sv_GW, Mg and O_GW_new. Its charge has a uniform background, and its forces no correction for that. Each run began with a rough one in PBEsol, from neutral atoms, whose mismatch in charge can set off a BRMIX warning there. The form and spin that it starts from were the lowest at this charge in HSE06, in a search of many sites, shapes and spins in our DFT code, on an earlier build, in which this charge is stable for some Fermi levels. That leaves out states whose carrier spreads into the host's bands. Such a search misses a lower form in about 4% of cases. r²SCAN relaxed that start, and moved the light atom (C#1) by ±0.02 Å along three axes. The other force constants began as the perfect supercell's in r²SCAN, with guessed springs for new bonds. Those that a local mode needs were then calculated, by further moves along it, until at least 95% of it lay along calculated moves. That analysis is by our own code. To compare methods, the screened hybrid HSE06 and the GGAs PBEsol and RPBE were each set to relax the defect in that cell, and to move it there along the highest of those modes, up to three (only the highest of a degenerate set), allowing for a small change in their shape. All keep that one lattice. Each method's own would change its values. There is no dispersion term, spin–orbit coupling, temperature or zero-point expansion of the lattice.", "lab_check": "For modes of heavier atoms, r²SCAN passed a check against 45 measured lines in semiconductors, with none in an oxide. It found no mode for one. Its harmonic values of the rest were 2.0% off on average and 9% at worst, and its changes between defects in one host were 8% off, with the right sign in 269 of the 270 that were over 3%. HSE06 was about 2% off, and PBEsol and RPBE 3 to 4% too low. Over both H and heavier atoms, 45 isotope shifts were 4.6% off. Most of the measured lines were read in abstracts, reviews and tables, and no mode in a gap of the host's bands was among them.", "known_error": "In 95 defects in oxides, nitrides and other crystals with wide gaps, a cell of about twice this size changed local modes by 0.5% on average and 2.6% at most, but for one that relaxed otherwise. A 2×2×2 k-mesh changed those of about 120 defects by 0.2% on average and 3% at most. Harder PAW files at 950 eV changed 115 defects' modes by 0.5% on average and 7% at most. Moving every atom changed three defects' by at most 0.2%. A mode near a band's edge can count as local in one cell and not in another, and one can be missed if it's weakly localised, above all in a gap, or if it lies mostly on a displaced neighbour. Under 1,000 cm⁻¹ HSE06's values, which come from its forces, are now and then rough. ", "definitions": "A local mode here lies outside the perfect crystal's phonon bands (over 1% above their top, or in a gap and 2.5% clear of them), and has at least 30% of its kinetic energy on the light atoms and their neighbours. The defect's other atoms may have modes of their own, which are given apart, and only where they were calculated and lie over 2% above the bands. The point group is that of the atoms within about 3 Å of the defect, to 0.05 Å. Modes that it makes degenerate are given as one, at their mean, since the cell's shape and its k-points can split them, and can lower the point group too. Wavenumbers are harmonic unless they're called anharmonic, and are for each element's commonest isotope. Whether a mode shows in infrared absorption or Raman scattering isn't calculated. A light atom's force constants and own wavenumbers are with every other atom held, along its three principal axes, and aren't lines of a spectrum. Its quartiles are those of the wavenumbers among which its kinetic energy along that axis is shared once all atoms move. Inside the host's bands these are rough, since they rest mostly on the perfect crystal's force constants, and are no sharp lines. A small v is a vacancy.", "notes": ["In the search this charge was stable over less than 0.15 eV of Fermi levels in HSE06, so it may not occur in equilibrium."], "structure_in_r²SCAN": {"shape": "One C lies between the sites, with 2 O at 1.39 to 1.42 Å, 1 Mg at 2.21 Å and 1 Hf at 2.27 Å. One Mg lies 0.50 Å from a 7-fold site of Hf, with 6 O at 1.95 to 2.34 Å and 1 C at 2.21 Å. A 3-fold site of O is empty, 1.36 Å from the C and 2.50 Å from the Mg. Those two atoms are 2.21 Å apart.", "point_group": "C1", "atoms_Å": {"C#1": "0.000 0.000 0.000", "O#2": "-1.210 -0.100 -0.685", "O#3": "-0.260 0.361 1.351", "Mg#4": "-0.996 1.964 -0.180", "Hf#5": "1.845 -1.313 -0.088"}, "largest_force_left_eV/Å": 0.006}, "electrons_in_r²SCAN": {"net_spin_μB": 1, "moments_in_the_atoms'_spheres_μB": {"C#1": 0.37, "O#2": 0.09, "O#3": 0.06, "Hf#5": 0.07}, "least_gap_within_one_spin_at_the_k_point_eV": 2.41, "energies_of_other_net_spins_above_it_unrelaxed_eV": {"3 μB": 4.48}}, "top_of_the_host's_phonon_bands_in_r²SCAN": "786 cm⁻¹, from the force constants of a perfect cell of 144 sites. Those lack the long-range field of the longest longitudinal optical waves, which may lie higher, or in a gap. Without that field a gap among the optical bands can also close, and a mode in it then isn't listed.", "local_modes": [{"r²SCAN_wavenumber_cm⁻¹": 1079, "degeneracy": 1, "lies": "37% above the host's phonon bands", "shares_of_its_kinetic_energy": {"C#1": 0.69, "O#2": 0.22, "O#3": 0.07}, "moves_for_a_longest_of_1": {"C#1": "0.97 -0.23 -0.10", "O#2": "-0.46 -0.03 -0.15", "O#3": "-0.16 0.04 0.24"}, "changes_of_bonds_with_those_moves": {"C#1–O#2": 1.25, "C#1–O#3": 0.59, "C#1–Mg#4": 0.67, "C#1–Hf#5": -0.94}, "isotopes_in_r²SCAN": [{"change": "¹³C in place of ¹²C at C#1", "wavenumber_cm⁻¹": 1050, "shift_cm⁻¹": -29.1}, {"change": "¹⁸O in place of ¹⁶O at O#2", "wavenumber_cm⁻¹": 1066, "shift_cm⁻¹": -12.8}], "by_method_cm⁻¹": {"r²SCAN": 1079, "HSE06": 1133, "PBEsol": 1081, "RPBE": 1065}, "methods'_range_as_%_of_their_mean": 6.2}, {"r²SCAN_wavenumber_cm⁻¹": 883, "degeneracy": 1, "lies": "12% above the host's phonon bands", "motion": "C#1 moves to and fro between O#2 and O#3, lengthening one distance as it shortens the other: an asymmetric stretch.", "shares_of_its_kinetic_energy": {"C#1": 0.6, "O#3": 0.22, "O#2": 0.11}, "moves_for_a_longest_of_1": {"C#1": "-0.13 -0.26 -0.96", "O#2": "0.25 0.06 0.26", "O#3": "-0.17 0.11 0.48", "Mg#4": "-0.02 -0.01 -0.06"}, "changes_of_bonds_with_those_moves": {"C#1–O#2": -0.95, "C#1–O#3": 1.46}, "isotopes_in_r²SCAN": [{"change": "¹³C in place of ¹²C at C#1", "wavenumber_cm⁻¹": 862, "shift_cm⁻¹": -20.6}, {"change": "¹⁸O in place of ¹⁶O at O#3", "wavenumber_cm⁻¹": 872, "shift_cm⁻¹": -10.6}], "by_method_cm⁻¹": {"r²SCAN": 883, "HSE06": 955, "PBEsol": 923, "RPBE": 877}, "methods'_range_as_%_of_their_mean": 8.5}], "light_atoms_in_r²SCAN": [{"atom": "C#1", "neighbours_Å": {"O#2": 1.395, "O#3": 1.422, "Mg#4": 2.21, "Hf#5": 2.266}, "principal_axes": [{"axis": "-0.96 0.27 0.13", "force_constant_eV/Å²": 38.2, "own_wavenumber_cm⁻¹": 930, "quartiles_cm⁻¹": [620, 1080, 1080]}, {"axis": "0.20 0.27 0.94", "force_constant_eV/Å²": 23.0, "own_wavenumber_cm⁻¹": 723, "quartiles_cm⁻¹": [280, 880, 880]}, {"axis": "0.22 0.93 -0.31", "force_constant_eV/Å²": 9.79, "own_wavenumber_cm⁻¹": 471, "quartiles_cm⁻¹": [380, 470, 530]}]}], "bonds_by_method_Å": {"mean from C#1 to O#2 and O#3": {"r²SCAN": 1.408, "HSE06": 1.394, "PBEsol": 1.396, "RPBE": 1.411}}, "host_crystal": {"primitive_cell_Å": ["0.0000 5.0301 0.0000", "0.0000 0.0000 5.0588", "5.2461 0.0000 0.0000"], "supercell_matrices": {"96 sites": [[0, 0, 2], [1, 2, 0], [-2, 0, 1]]}}, "run_times": ["r²SCAN relaxation, force constants and local modes, in VASP, in the small cell (96 atoms): 3,556 s on 32 vCPUs (Intel Xeon).", "HSE06 relaxation and displacements, in VASP, in the small cell (96 atoms): 12,524 s on 32 vCPUs (Intel Xeon).", "PBEsol relaxation and displacements, in VASP, in the small cell (96 atoms): 1,311 s on 32 vCPUs (Intel Xeon).", "RPBE relaxation and displacements, in VASP, in the small cell (96 atoms): 1,161 s on 32 vCPUs (Intel Xeon).", "r²SCAN single point at another spin, in VASP, in the small cell (96 atoms): 262 s on 32 vCPUs (Intel Xeon)."]}